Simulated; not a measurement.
{"subject": "Diffusion of P along the Σ3 (111)[1-10] symmetric tilt boundary of Cu (fcc)", "series": ["Solutes and the host's own atoms diffusing along the Σ3 (111)[1-10] symmetric tilt boundary of Cu (fcc), in which the moving element changes", "Diffusion of P along grain boundaries of Cu (fcc), in which the boundary changes", "Diffusion of P along the Σ3 (111)[1-10] symmetric tilt boundary of metals, in which the host changes"], "method": "Plane-wave PAW r²SCAN, at a cutoff of 450 eV, with no spin–orbit coupling, zero-point energy, tunnelling or entropy. The periodic cell has 144 sites and one defect, 8.8 Å from its images. Its size is fixed, as are the atoms at its second boundary, 12.4 Å away. The perfect crystal's cell has 108 sites, and meshes that are about as dense. A learned potential proposed the defect's forms and the hops between them, some of several atoms at once, within about 4.5 Å of the boundary. An optimiser of ours then relaxed on r²SCAN's forces the forms that might be lowest, and the forms and saddles of the lowest routes, aiming at 0.03 eV/Å, on 6 k-points and with a Gaussian smearing of 0.25 eV. Those runs had no spin. For some lesser hop it found only a path that stays under the route's top, and no saddle. Hops in which atoms pass from site to site in a ring round the cell were left out. Each relaxed hop was traced from end to end, in steps that move no atom by more than about 1 Å, so a short one may have no points but its ends and its top. No frequencies were calculated. Each energy is a single point on 35 k-points, with a search for lower electronic states, extrapolated from a smearing of 0.15 eV. There the program solves a few k-points and interpolates to the rest, and the search's trials take a coarser mesh. The other methods are such single points on r²SCAN's deciding structures, on 35 k-points, scaled to their own volume of Cu: PBEsol (360 eV, lengths × 0.9964) and RPBE (360 eV, lengths × 1.0269). Lengths, charges and moments are r²SCAN's. A route is a chain of hops that carries P on without end, at least partly along the named direction, and its migration barrier is its highest point over that defect's lowest form. A guest and its vacancy or extra atom travel together, within about half the cell's width, so routes on which they part are left out. Each activation energy counts from the lowest state in its own cell, so where the boundary binds the mover it can have a higher one than the crystal and still carry more. An activation energy adds the cost of forming that defect from the lowest state of P in the same cell, with the host's atoms taken from or given to the perfect crystal.", "known_errors": "In random cases without a gap, a second search, twice as hard and on another potential, changed the easiest direction's value by 0.03 eV on average (2% of the mean value), and by over 0.1 eV in 4 of 32, and the other direction's by 0.02 eV on average (1% of the mean value), and by over 0.1 eV in 3 of 32. In tests, mostly of metals' grain boundaries, a new search in a cell of about twice the area changed the easiest direction's value by 0.15 eV on average (8% of the mean value), and by over 0.1 eV in 7 of 12, and the other direction's by 0.13 eV on average (6% of the mean value), and by over 0.1 eV in 3 of 11. One ordered boundary or interface at 0 K isn't a real one, which is more disordered and has many routes.", "lab_check": "This sort missed its lab check, of activation energies in metals. Differences between guests in one metal were off by 0.41 eV, or 148% of their measured size. Differences between metals' self-diffusion were off by 0.50 eV, or 54% of their measured size. Most guests' measurements are of the triple product, which includes segregation, and were compared with the route's top over the guest in the perfect crystal. The median of three of our higher-energy boundaries stood for a polycrystal. Each was taken in its easiest direction, though a real polycrystal needs the harder ones too.", "clean_boundary": {"method": "r²SCAN", "crystal": "fcc", "sigma": 3, "disorientation_deg": 60.0, "energy_J_m2": 0.024, "excess_volume_A": -0.0, "work_of_separation_J_m2": 3.15, "roomiest_hole_radius_A": 1.79, "roomiest_hole_radius_in_the_bulk_A": 1.79, "repeat_in_coincidence_cells": 1, "found_by": "A search of 3,379 trials on interatomic potentials, ranked by the learned PET-MAD, varied the grains' slide, the boundary's number of atoms and its repeat, at the crystal's composition. r²SCAN relaxed the lowest candidates, and this is the lowest of those that ended soundly, or the simplest that ties with it."}, "in_the_perfect_crystal": [{"defect": "P on a site", "searched": {"PET-MAD": {"starts": 5, "forms": 1}, "r²SCAN": {"forms": 1}}, "forms": [{"form": "A", "P": {"neighbours_A": {"Cu": [2.53, 2.53, 2.53, 2.53, 2.53, 2.53, 2.53, 2.53, 2.53, 2.53, 2.53, 2.53]}, "next_atom_beyond_those_A": 3.6, "Voronoi_volume_A3": 11.4, "from_the_nearest_Cu_site_A": 0.0, "Bader_charge_e": -0.57}, "over_the_lowest_form_eV": {"r²SCAN": 0.0}}], "lowest_form_over_the_lowest_state_of_P_here_eV": {"r²SCAN": 0.0, "PBEsol": 0.0, "RPBE": 0.0}}, {"defect": "P in place of Cu, with one Cu vacancy", "searched": {"PET-MAD": {"starts": 20, "forms": 5, "paths": 9}, "r²SCAN": {"forms": 1, "paths": 2}}, "forms": [{"form": "A", "P": {"neighbours_A": {"Cu": [2.48, 2.48, 2.48, 2.48, 2.5, 2.53, 2.53, 2.53, 2.53, 2.53, 2.54]}, "next_atom_beyond_those_A": 3.59, "Voronoi_volume_A3": 12.0, "from_the_nearest_Cu_site_A": 0.01, "Bader_charge_e": -0.57}, "emptiest_Cu_site_before_it_was_emptied": {"neighbours_A": {"Cu": [2.53, 2.53, 2.53, 2.53, 2.53, 2.53, 2.53, 2.53, 2.53, 2.53, 2.53, 2.53]}, "next_atom_beyond_those_A": 3.58, "Voronoi_volume_A3": 11.4}, "nearest_atom_to_that_site_now_A": 2.47, "P_to_that_A": 2.52, "over_the_lowest_form_eV": {"r²SCAN": 0.0}}], "lowest_form_over_the_lowest_state_of_P_here_eV": {"r²SCAN": 0.89, "PBEsol": 1.01, "RPBE": 0.78}, "main_hops": [{"hop": 1, "between_forms": ["A", "A"], "atoms_that_move_A": [["P", 2.52]], "P_at_the_top": {"neighbours_A": {"Cu": [2.25, 2.25, 2.26, 2.26]}, "next_atom_beyond_those_A": 2.73, "Voronoi_volume_A3": 14.1, "Bader_charge_e": -0.41}, "top_over_its_two_ends_eV": {"r²SCAN": [0.6, 0.6]}, "top_over_the_lowest_form_eV": {"r²SCAN": 0.6}}, {"hop": 2, "between_forms": ["A", "A"], "atoms_that_move_A": [["Cu", 2.42]], "Cu_at_the_top": {"neighbours_A": {"P": [2.25], "Cu": [2.34, 2.36, 2.37, 2.68, 2.68, 2.79, 2.79]}, "next_atom_beyond_those_A": 3.22, "Voronoi_volume_A3": 14.4, "Bader_charge_e": 0.15}, "top_over_its_two_ends_eV": {"r²SCAN": [0.62, 0.62]}, "top_over_the_lowest_form_eV": {"r²SCAN": 0.62}}], "lowest_route_in_any_direction": {"hops_in_a_repeat": 4, "repeat_A": 2.53, "highest_hop": 2, "migration_barrier_eV": {"r²SCAN": 0.62, "PBEsol": 0.63, "RPBE": 0.51}}}, {"defect": "P as an interstitial, or on a site beside an interstitial Cu atom", "searched": {"PET-MAD": {"starts": 59, "forms": 5, "paths": 168}, "r²SCAN": {"forms": 1, "paths": 1, "further_tops_looked_at": 1}}, "forms": [{"form": "A", "P": {"neighbours_A": {"Cu": [2.06, 2.15, 2.15, 2.15, 2.16, 2.39]}, "next_atom_beyond_those_A": 2.72, "Voronoi_volume_A3": 9.7, "from_the_nearest_Cu_site_A": 1.21, "Bader_charge_e": -0.44}, "host_atoms_well_off_their_sites": 1, "over_the_lowest_form_eV": {"r²SCAN": 0.0}}], "lowest_form_over_the_lowest_state_of_P_here_eV": {"r²SCAN": 2.29, "PBEsol": 2.41, "RPBE": 1.87}, "main_hops": [{"hop": 1, "between_forms": ["A", "A"], "atoms_that_move_A": [["P", 1.71], ["Cu", 1.21]], "P_at_the_top": {"neighbours_A": {"Cu": [2.02, 2.02, 2.27, 2.27, 2.28, 2.28]}, "next_atom_beyond_those_A": 2.79, "Voronoi_volume_A3": 9.8, "Bader_charge_e": -0.4}, "top_over_its_two_ends_eV": {"r²SCAN": [0.63, 0.63]}, "top_over_the_lowest_form_eV": {"r²SCAN": 0.63}}], "lowest_route_in_any_direction": {"hops_in_a_repeat": 2, "repeat_A": 2.53, "highest_hop": 1, "migration_barrier_eV": {"r²SCAN": 0.63, "PBEsol": 0.64, "RPBE": 0.55}}}], "at_the_boundary": [{"defect": "P on a site", "searched": {"PET-MAD": {"starts": 15, "forms": 3}, "r²SCAN": {"forms": 3}}, "forms": [{"form": "A", "P": {"height_A": 0.0, "neighbours_A": {"Cu": [2.52, 2.52, 2.52, 2.52, 2.53, 2.53, 2.53, 2.53, 2.53, 2.53, 2.53, 2.53]}, "next_atom_beyond_those_A": 3.6, "Voronoi_volume_A3": 11.4, "from_the_nearest_Cu_site_A": 0.01, "Bader_charge_e": -0.57}, "over_the_lowest_form_eV": {"r²SCAN": 0.0}}, {"form": "B", "P": {"height_A": 2.05, "neighbours_A": {"Cu": [2.52, 2.52, 2.52, 2.53, 2.53, 2.53, 2.53, 2.53, 2.53, 2.54, 2.54, 2.54]}, "next_atom_beyond_those_A": 3.59, "Voronoi_volume_A3": 11.4, "from_the_nearest_Cu_site_A": 0.02, "Bader_charge_e": -0.57}, "over_the_lowest_form_eV": {"r²SCAN": 0.02}}, {"form": "C", "P": {"height_A": 4.12, "neighbours_A": {"Cu": [2.52, 2.52, 2.52, 2.52, 2.53, 2.53, 2.53, 2.53, 2.53, 2.53, 2.53, 2.53]}, "next_atom_beyond_those_A": 3.59, "Voronoi_volume_A3": 11.4, "from_the_nearest_Cu_site_A": 0.01, "Bader_charge_e": -0.57}, "over_the_lowest_form_eV": {"r²SCAN": 0.08}}], "lowest_form_over_the_lowest_state_of_P_here_eV": {"r²SCAN": 0.0, "PBEsol": 0.0, "RPBE": 0.0}}, {"defect": "P in place of Cu, with one Cu vacancy", "searched": {"PET-MAD": {"starts": 59, "forms": 28, "paths": 79}, "r²SCAN": {"forms": 7, "paths": 3, "further_tops_looked_at": 4}}, "forms": [{"form": "A", "P": {"height_A": 0.0, "neighbours_A": {"Cu": [2.46, 2.47, 2.49, 2.5, 2.5, 2.51, 2.51, 2.53, 2.53, 2.54, 2.55]}, "next_atom_beyond_those_A": 3.58, "Voronoi_volume_A3": 11.9, "from_the_nearest_Cu_site_A": 0.03, "Bader_charge_e": -0.57}, "emptiest_Cu_site_before_it_was_emptied": {"height_A": 0.0, "neighbours_A": {"Cu": [2.53, 2.53, 2.53, 2.53, 2.53, 2.53, 2.53, 2.53, 2.53, 2.53, 2.53, 2.53]}, "next_atom_beyond_those_A": 3.58, "Voronoi_volume_A3": 11.4}, "nearest_atom_to_that_site_now_A": 2.45, "P_to_that_A": 2.54, "over_the_lowest_form_eV": {"r²SCAN": 0.0}}, {"form": "B", "P": {"height_A": 2.07, "neighbours_A": {"Cu": [2.48, 2.48, 2.48, 2.48, 2.49, 2.52, 2.52, 2.53, 2.54, 2.54, 2.54]}, "next_atom_beyond_those_A": 3.58, "Voronoi_volume_A3": 11.9, "from_the_nearest_Cu_site_A": 0.0, "Bader_charge_e": -0.57}, "emptiest_Cu_site_before_it_was_emptied": {"height_A": 4.13, "neighbours_A": {"Cu": [2.53, 2.53, 2.53, 2.53, 2.53, 2.53, 2.53, 2.53, 2.53, 2.53, 2.53, 2.53]}, "next_atom_beyond_those_A": 3.57, "Voronoi_volume_A3": 11.4}, "nearest_atom_to_that_site_now_A": 2.46, "P_to_that_A": 2.53, "over_the_lowest_form_eV": {"r²SCAN": 0.01}}, {"form": "C", "P": {"height_A": 4.12, "neighbours_A": {"Cu": [2.47, 2.47, 2.48, 2.48, 2.5, 2.53, 2.53, 2.53, 2.53, 2.54, 2.54]}, "next_atom_beyond_those_A": 3.59, "Voronoi_volume_A3": 12.0, "from_the_nearest_Cu_site_A": 0.01, "Bader_charge_e": -0.57}, "emptiest_Cu_site_before_it_was_emptied": {"height_A": 2.07, "neighbours_A": {"Cu": [2.53, 2.53, 2.53, 2.53, 2.53, 2.53, 2.53, 2.53, 2.53, 2.53, 2.53, 2.53]}, "next_atom_beyond_those_A": 3.57, "Voronoi_volume_A3": 11.4}, "nearest_atom_to_that_site_now_A": 2.46, "P_to_that_A": 2.53, "over_the_lowest_form_eV": {"r²SCAN": 0.07}}], "lowest_form_over_the_lowest_state_of_P_here_eV": {"r²SCAN": 0.89, "PBEsol": 1.01, "RPBE": 0.78}, "main_hops": [{"hop": 1, "between_forms": ["A", "one that isn't listed"], "atoms_that_move_A": [["Cu", 2.39]], "Cu_at_the_top": {"height_A": 0.97, "neighbours_A": {"P": [2.26], "Cu": [2.35, 2.38, 2.38]}, "next_atom_beyond_those_A": 2.68, "Voronoi_volume_A3": 14.4, "Bader_charge_e": 0.15}, "top_over_the_lowest_form_eV": {"r²SCAN": 0.56}}, {"hop": 2, "between_forms": ["A", "A"], "atoms_that_move_A": [["Cu", 2.37]], "Cu_at_the_top": {"height_A": 0.0, "neighbours_A": {"P": [2.2], "Cu": [2.38, 2.38, 2.42, 2.65, 2.65, 2.65, 2.65]}, "next_atom_beyond_those_A": 3.19, "Voronoi_volume_A3": 14.2, "Bader_charge_e": 0.14}, "top_over_its_two_ends_eV": {"r²SCAN": [0.56, 0.56]}, "top_over_the_lowest_form_eV": {"r²SCAN": 0.56}}, {"hop": 3, "between_forms": ["A", "A"], "atoms_that_move_A": [["P", 2.55]], "P_at_the_top": {"height_A": 0.01, "neighbours_A": {"Cu": [2.18, 2.29, 2.29, 2.33, 2.65, 2.66, 2.67, 2.69]}, "next_atom_beyond_those_A": 3.24, "Voronoi_volume_A3": 13.9, "Bader_charge_e": -0.43}, "top_over_its_two_ends_eV": {"r²SCAN": [0.6, 0.6]}, "top_over_the_lowest_form_eV": {"r²SCAN": 0.6}}], "lowest_route_along_[1-10]": {"hops_in_a_repeat": 5, "repeat_A": {"[1-10]": 2.53, "[11-2]": 0.0}, "highest_hop": 3, "migration_barrier_eV": {"r²SCAN": 0.6, "PBEsol": 0.6, "RPBE": 0.5}}, "lowest_route_along_[11-2]": {"hops_in_a_repeat": 5, "repeat_A": {"[1-10]": 1.26, "[11-2]": 2.19}, "highest_hop": 3, "migration_barrier_eV": {"r²SCAN": 0.6, "PBEsol": 0.6, "RPBE": 0.5}}}, {"defect": "P as an interstitial, or on a site beside an interstitial Cu atom", "searched": {"PET-MAD": {"starts": 115, "forms": 15, "paths": 809}, "r²SCAN": {"forms": 3, "paths": 7, "further_tops_looked_at": 35}}, "forms": [{"form": "A", "P": {"height_A": 1.04, "neighbours_A": {"Cu": [2.08, 2.08, 2.16, 2.16, 2.25, 2.29, 2.52, 2.57]}, "next_atom_beyond_those_A": 3.14, "Voronoi_volume_A3": 9.5, "from_the_nearest_Cu_site_A": 1.44, "Bader_charge_e": -0.45}, "over_the_lowest_form_eV": {"r²SCAN": 0.0}}, {"form": "B", "P": {"height_A": 1.03, "neighbours_A": {"Cu": [2.07, 2.11, 2.11, 2.21, 2.22, 2.27, 2.49]}, "next_atom_beyond_those_A": 2.82, "Voronoi_volume_A3": 9.5, "from_the_nearest_Cu_site_A": 1.41, "Bader_charge_e": -0.44}, "over_the_lowest_form_eV": {"r²SCAN": 0.01}}, {"form": "C", "P": {"height_A": 2.87, "neighbours_A": {"Cu": [2.07, 2.13, 2.14, 2.18, 2.2, 2.39, 2.56]}, "next_atom_beyond_those_A": 2.67, "Voronoi_volume_A3": 9.6, "from_the_nearest_Cu_site_A": 1.18, "Bader_charge_e": -0.45}, "host_atoms_well_off_their_sites": 1, "over_the_lowest_form_eV": {"r²SCAN": 0.07}}], "lowest_form_over_the_lowest_state_of_P_here_eV": {"r²SCAN": 2.25, "PBEsol": 2.36, "RPBE": 1.83}, "main_hops": [{"hop": 1, "between_forms": ["A", "B"], "atoms_that_move_A": [["P", 3.11]], "P_at_the_top": {"height_A": 0.83, "neighbours_A": {"Cu": [2.05, 2.08, 2.25, 2.25, 2.3, 2.3]}, "next_atom_beyond_those_A": 2.68, "Voronoi_volume_A3": 10.0, "Bader_charge_e": -0.44}, "top_over_its_two_ends_eV": {"r²SCAN": [0.32, 0.31]}, "top_over_the_lowest_form_eV": {"r²SCAN": 0.32}}], "lowest_route_along_[1-10]": {"hops_in_a_repeat": 2, "repeat_A": {"[1-10]": 1.27, "[11-2]": 2.19}, "highest_hop": 1, "migration_barrier_eV": {"r²SCAN": 0.32, "PBEsol": 0.33, "RPBE": 0.3}}, "lowest_route_along_[11-2]": {"hops_in_a_repeat": 2, "repeat_A": {"[1-10]": 1.27, "[11-2]": 2.19}, "highest_hop": 1, "migration_barrier_eV": {"r²SCAN": 0.32, "PBEsol": 0.33, "RPBE": 0.3}}}], "result": {"in the perfect crystal": {"carried_in_r²SCAN_by": "P in place of Cu, with one Cu vacancy", "activation_energy_eV": {"r²SCAN": 1.5, "PBEsol": 1.64, "RPBE": 1.29}}, "along [1-10]": {"carried_in_r²SCAN_by": "P in place of Cu, with one Cu vacancy", "activation_energy_eV": {"r²SCAN": 1.48, "PBEsol": 1.61, "RPBE": 1.28}}, "along [11-2]": {"carried_in_r²SCAN_by": "P in place of Cu, with one Cu vacancy", "activation_energy_eV": {"r²SCAN": 1.48, "PBEsol": 1.61, "RPBE": 1.28}}, "segregation_energy_eV_negative_if_bound": {"r²SCAN": -0.03, "PBEsol": -0.03, "RPBE": -0.02}, "easiest_top_over_the_lowest_state_in_the_perfect_crystal_eV": {"r²SCAN": 1.45, "PBEsol": 1.58, "RPBE": 1.26}, "easiest_direction_less_the_perfect_crystal_eV": {"r²SCAN": -0.02, "PBEsol": -0.03, "RPBE": -0.01}, "agreement": "In r²SCAN, PBEsol and RPBE the difference is within 0.05 eV of zero.", "with_the_segregation_energy_counted": {"about": "That difference plus the segregation energy is the change in the activation energy of the flux of P, while it's dilute and in equilibrium with the perfect crystal. A strongly bound one soon fills its sites, and then gains less.", "easiest_direction_less_the_perfect_crystal_eV": {"r²SCAN": -0.05, "PBEsol": -0.06, "RPBE": -0.03}, "agreement": "In PBEsol that flux has a lower activation energy along the boundary. In r²SCAN and RPBE the difference is within 0.05 eV of zero. They span 0.03 eV, or 50% of the largest."}, "log10_rates": {"about": "The common logarithm of (kT/h) exp(−E/kT), per second, with that activation energy as E. The prefactor is assumed, and entropies and correlation are left out, so it may be off by a few powers of ten.", "at_100_C": {"easiest direction": {"r²SCAN": -7.1, "PBEsol": -8.9, "RPBE": -4.4, "spread": 4.5}, "perfect crystal": {"r²SCAN": -7.4, "PBEsol": -9.3, "RPBE": -4.5, "spread": 4.8}}, "at_400_C": {"easiest direction": {"r²SCAN": 2.1, "PBEsol": 1.1, "RPBE": 3.6, "spread": 2.5}, "perfect crystal": {"r²SCAN": 1.9, "PBEsol": 0.9, "RPBE": 3.5, "spread": 2.6}}}}, "structures": {"of": "P in place of Cu, with one Cu vacancy, at the boundary, relaxed in r²SCAN", "cell_A": [[7.5851, -4.3793, 0.0], [7.5851, 4.3793, 0.0], [0.0, 0.0, 24.7719]], "boundary_at_z_A": 12.39, "symbols": "Cu Cu Cu Cu Cu Cu Cu Cu Cu Cu Cu Cu Cu Cu Cu Cu Cu Cu Cu Cu Cu Cu Cu Cu Cu Cu Cu Cu Cu Cu Cu Cu Cu Cu Cu Cu Cu Cu Cu Cu Cu Cu Cu Cu Cu Cu Cu Cu Cu Cu Cu Cu Cu Cu Cu Cu Cu Cu Cu Cu Cu Cu Cu Cu Cu Cu Cu Cu Cu Cu Cu Cu Cu Cu Cu Cu Cu Cu Cu Cu Cu Cu Cu Cu Cu Cu Cu Cu Cu Cu Cu Cu Cu Cu Cu Cu Cu Cu Cu Cu Cu Cu Cu Cu Cu Cu Cu Cu Cu Cu Cu Cu Cu Cu Cu Cu Cu Cu Cu Cu Cu Cu Cu Cu Cu Cu Cu Cu Cu Cu Cu Cu Cu Cu Cu Cu Cu Cu Cu Cu Cu Cu P", "lowest_form_A": [[1.26, 0.0, 0.0], [3.79, -0.0, 0.0], [5.06, 2.19, 0.0], [5.06, -2.19, 0.0], [6.32, -0.0, 0.0], [7.58, 2.19, 0.0], [7.58, -2.19, 0.0], [8.85, 0.0, 0.0], [10.11, 2.19, 0.0], [10.11, -2.19, 0.0], [11.38, -0.0, 0.0], [13.91, -0.0, 0.0], [1.26, 1.46, 2.07], [2.53, 0.73, 4.14], [1.26, 0.0, 6.2], [1.26, 1.46, 8.28], [2.53, 0.71, 10.4], [2.54, 0.71, 14.38], [1.26, 1.46, 16.5], [1.26, 0.0, 18.57], [2.52, 0.73, 20.63], [1.26, 1.46, 22.7], [3.79, 1.46, 2.07], [5.05, 0.73, 4.14], [3.79, 0.0, 6.21], [3.78, 1.46, 8.29], [5.03, 0.72, 10.35], [5.03, 0.72, 14.43], [3.78, 1.46, 16.48], [3.78, 0.0, 18.56], [5.05, 0.73, 20.63], [3.79, 1.46, 22.7], [5.05, 3.65, 2.07], [6.32, 2.92, 4.14], [5.05, 2.19, 6.21], [5.04, 3.66, 8.26], [6.28, 2.91, 10.31], [5.02, 2.18, 12.39], [6.29, 2.91, 14.46], [5.04, 3.66, 16.52], [5.04, 2.19, 18.57], [6.32, 2.92, 20.64], [5.05, 3.65, 22.7], [5.06, -0.73, 2.07], [6.32, -1.46, 4.13], [5.06, -2.19, 6.2], [5.06, -0.73, 8.27], [6.32, -1.45, 10.32], [5.04, -2.17, 12.39], [6.32, -1.45, 14.45], [5.06, -0.72, 16.51], [5.06, -2.19, 18.57], [6.32, -1.46, 20.64], [5.05, -0.73, 22.7], [6.32, 1.46, 2.07], [7.58, 0.73, 4.13], [6.32, 0.0, 6.2], [6.31, 1.46, 8.26], [7.57, 0.74, 10.32], [6.29, 0.01, 12.39], [7.57, 0.74, 14.45], [6.31, 1.46, 16.52], [6.32, 0.0, 18.58], [7.58, 0.73, 20.64], [6.32, 1.46, 22.7], [7.58, 3.65, 2.07], [8.85, 2.92, 4.14], [7.58, 2.19, 6.2], [7.58, 3.65, 8.27], [8.84, 2.93, 10.34], [7.56, 2.19, 12.39], [8.84, 2.92, 14.44], [7.58, 3.65, 16.5], [7.58, 2.19, 18.57], [8.85, 2.92, 20.64], [7.58, 3.65, 22.7], [7.58, -0.73, 2.07], [8.85, -1.46, 4.14], [7.58, -2.19, 6.2], [7.58, -0.73, 8.26], [8.85, -1.43, 10.31], [7.57, -2.16, 12.39], [8.85, -1.43, 14.46], [7.58, -0.73, 16.52], [7.59, -2.19, 18.58], [8.85, -1.46, 20.64], [7.58, -0.73, 22.7], [8.85, 1.46, 2.07], [10.11, 0.73, 4.13], [8.85, 0.01, 6.2], [8.84, 1.47, 8.27], [10.11, 0.76, 10.33], [8.85, 0.03, 12.39], [10.11, 0.76, 14.45], [8.84, 1.47, 16.5], [8.84, 0.01, 18.58], [10.11, 0.73, 20.64], [8.85, 1.46, 22.7], [10.11, 3.65, 2.07], [11.38, 2.92, 4.14], [10.11, 2.2, 6.2], [10.11, 3.66, 8.28], [11.4, 2.92, 10.32], [10.12, 2.27, 12.39], [11.4, 2.92, 14.45], [10.11, 3.65, 16.49], [10.11, 2.19, 18.57], [11.37, 2.92, 20.63], [10.11, 3.65, 22.7], [10.11, -0.73, 2.07], [11.37, -1.46, 4.14], [10.11, -2.19, 6.21], [10.11, -0.72, 8.26], [11.36, -1.46, 10.33], [10.1, -2.19, 12.39], [11.36, -1.46, 14.44], [10.11, -0.72, 16.52], [10.11, -2.19, 18.57], [11.37, -1.46, 20.64], [10.11, -0.73, 22.7], [11.38, 1.46, 2.07], [12.64, 0.73, 4.13], [11.37, 0.0, 6.19], [11.38, 1.46, 8.26], [12.64, 0.74, 10.32], [11.38, 0.02, 12.39], [12.64, 0.74, 14.45], [11.37, 1.46, 16.52], [11.37, 0.0, 18.58], [12.64, 0.73, 20.64], [11.38, 1.46, 22.7], [13.9, 1.46, 2.07], [15.17, 0.73, 4.13], [13.9, 0.0, 6.2], [13.91, 1.46, 8.27], [15.17, 0.74, 10.33], [13.92, 0.0, 12.39], [15.17, 0.74, 14.44], [13.91, 1.46, 16.51], [13.9, 0.0, 18.58], [15.17, 0.73, 20.64], [13.9, 1.46, 22.7], [1.25, 0.03, 12.39]], "top_of_the_easiest_route_A": [[1.26, 0.0, 0.0], [3.79, 0.0, 0.0], [5.06, 2.19, 0.0], [5.06, -2.19, 0.0], [6.32, 0.0, 0.0], [7.58, 2.19, 0.0], [7.58, -2.19, 0.0], [8.85, 0.0, 0.0], [10.11, 2.19, 0.0], [10.11, -2.19, 0.0], [11.38, 0.0, 0.0], [13.91, 0.0, 0.0], [1.26, 1.46, 2.07], [2.52, 0.73, 4.13], [1.26, 0.0, 6.2], [1.26, 1.47, 8.26], [2.52, 0.76, 10.3], [2.52, 0.75, 14.47], [1.26, 1.46, 16.51], [1.26, 0.0, 18.57], [2.53, 0.73, 20.64], [1.26, 1.46, 22.7], [3.79, 1.46, 2.07], [5.05, 0.73, 4.13], [3.78, 0.0, 6.2], [3.79, 1.47, 8.26], [5.06, 0.74, 10.33], [5.06, 0.74, 14.44], [3.79, 1.46, 16.51], [3.79, 0.0, 18.57], [5.05, 0.73, 20.64], [3.79, 1.46, 22.7], [5.06, 3.65, 2.07], [6.32, 2.92, 4.14], [5.05, 2.2, 6.2], [5.05, 3.66, 8.26], [6.31, 2.93, 10.32], [5.06, 2.17, 12.39], [6.31, 2.93, 14.45], [5.05, 3.66, 16.52], [5.05, 2.19, 18.58], [6.32, 2.92, 20.64], [5.06, 3.65, 22.7], [5.05, -0.73, 2.07], [6.32, -1.46, 4.14], [5.05, -2.18, 6.2], [5.04, -0.72, 8.28], [6.32, -1.45, 10.32], [5.06, -2.22, 12.39], [6.32, -1.45, 14.45], [5.04, -0.73, 16.49], [5.05, -2.18, 18.57], [6.32, -1.46, 20.64], [5.05, -0.73, 22.7], [6.32, 1.46, 2.07], [7.58, 0.74, 4.14], [6.31, 0.0, 6.2], [6.31, 1.47, 8.26], [7.58, 0.74, 10.33], [6.28, -0.02, 12.39], [7.58, 0.74, 14.45], [6.31, 1.47, 16.52], [6.31, 0.0, 18.57], [7.58, 0.74, 20.64], [6.32, 1.46, 22.7], [7.58, 3.65, 2.07], [8.85, 2.92, 4.14], [7.58, 2.2, 6.2], [7.59, 3.66, 8.28], [8.84, 2.96, 10.39], [7.56, 2.16, 12.39], [8.84, 2.95, 14.38], [7.59, 3.65, 16.49], [7.58, 2.19, 18.57], [8.85, 2.92, 20.64], [7.58, 3.65, 22.7], [7.58, -0.73, 2.07], [8.85, -1.45, 4.13], [7.58, -2.18, 6.2], [7.58, -0.72, 8.26], [8.83, -1.46, 10.31], [7.56, -2.21, 12.39], [8.83, -1.46, 14.46], [7.58, -0.72, 16.52], [7.58, -2.18, 18.58], [8.85, -1.46, 20.64], [7.58, -0.73, 22.7], [8.85, 1.46, 2.07], [10.11, 0.74, 4.13], [8.84, 0.01, 6.2], [8.84, 1.48, 8.28], [10.1, 0.71, 10.3], [8.83, -0.07, 12.39], [10.11, 0.71, 14.47], [8.84, 1.47, 16.49], [8.84, 0.01, 18.58], [10.11, 0.73, 20.64], [8.85, 1.46, 22.7], [10.11, 3.65, 2.07], [11.37, 2.92, 4.14], [10.11, 2.2, 6.21], [10.11, 3.65, 8.28], [11.37, 2.95, 10.39], [10.1, 2.0, 12.39], [11.38, 2.95, 14.38], [10.11, 3.65, 16.49], [10.11, 2.19, 18.56], [11.37, 2.92, 20.64], [10.11, 3.65, 22.7], [10.11, -0.73, 2.07], [11.38, -1.45, 4.13], [10.11, -2.18, 6.19], [10.11, -0.72, 8.25], [11.38, -1.46, 10.31], [10.1, -2.24, 12.39], [11.38, -1.46, 14.46], [10.11, -0.73, 16.53], [10.11, -2.19, 18.58], [11.37, -1.45, 20.64], [10.11, -0.73, 22.7], [11.38, 1.46, 2.07], [12.64, 0.73, 4.14], [11.37, 0.01, 6.2], [11.37, 1.47, 8.28], [12.63, 0.74, 10.33], [11.38, -0.07, 12.39], [12.63, 0.74, 14.45], [11.37, 1.47, 16.49], [11.37, 0.01, 18.58], [12.64, 0.73, 20.64], [11.38, 1.46, 22.7], [13.9, 1.46, 2.07], [15.17, 0.73, 4.13], [13.91, 0.0, 6.2], [13.9, 1.47, 8.26], [15.15, 0.74, 10.33], [13.92, -0.02, 12.39], [15.15, 0.74, 14.44], [13.9, 1.47, 16.52], [13.91, 0.0, 18.57], [15.17, 0.73, 20.64], [13.9, 1.46, 22.7], [2.5, -0.2, 12.38]]}, "run_times": ["search for forms and paths on the learned potential PET-MAD, 22 runs (107 to 145 atoms): 2 to 2,527 s each on 8 vCPUs (AMD EPYC, Intel Xeon).", "search for forms and paths on the learned potential PET-MAD, 2 runs (143 to 145 atoms): 313 to 3,829 s each on 16 vCPUs (AMD EPYC, Intel Xeon).", "force constants on the learned potential PET-MAD, from which DFT's optimiser starts, 14 runs (143 to 145 atoms): 51 to 207 s each on 8 vCPUs (AMD EPYC, Intel Xeon).", "r²SCAN relaxations of forms, paths and saddles in the DFT code, 18 runs (143 to 145 atoms): 10 to 244 s each on one H100.", "r²SCAN single point, with a search for lower electronic states, in the DFT code, 13 runs (143 to 145 atoms): 45 to 60 s each on one H100.", "PBEsol stresses of the perfect crystal, for its lattice, in the DFT code (1 atoms): 4 s on 16 vCPUs (AMD EPYC).", "PBEsol single point, with a search for lower electronic states, in the DFT code, 9 runs (143 to 145 atoms): 23 to 33 s each on one H100.", "RPBE stresses of the perfect crystal, for its lattice, in the DFT code (1 atoms): 5 s on 16 vCPUs (AMD EPYC).", "RPBE single point, with a search for lower electronic states, in the DFT code, 9 runs (143 to 145 atoms): 24 to 27 s each on one H100.", "r²SCAN single point, with a search for lower electronic states, in the DFT code, 5 runs (108 to 144 atoms): 359 to 880 s each on 16 vCPUs (AMD EPYC).", "PBEsol single point, with a search for lower electronic states, in the DFT code (144 atoms): 567 s on 16 vCPUs (AMD EPYC).", "RPBE single point, with a search for lower electronic states, in the DFT code (144 atoms): 441 s on 16 vCPUs (AMD EPYC).", "r²SCAN relaxations of forms, paths and saddles in the DFT code, 8 runs (107 to 109 atoms): 58 to 1,344 s each on 8 vCPUs (AMD EPYC).", "PBEsol single point, with a search for lower electronic states, in the DFT code, 7 runs (107 to 109 atoms): 307 to 333 s each on 8 vCPUs (AMD EPYC).", "RPBE single point, with a search for lower electronic states, in the DFT code, 7 runs (107 to 109 atoms): 325 to 412 s each on 8 vCPUs (AMD EPYC).", "r²SCAN single point, with a search for lower electronic states, in the DFT code, 3 runs (107 atoms): 30 to 33 s each on one H200."]}